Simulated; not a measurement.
{"material": "I4/mmm TiGa₃(112) on R-3 ZnPdF₆(01-12)", "family": "metals on semiconductors and insulators", "design": {"substrate": "ZnPdF6", "film": "TiGa3", "fit": 1}, "method": "One abrupt interface between two stoichiometric slabs in vacuum, at 0 K, with the film strained to the substrate. Indices are on the axes of each space group's standard setting. Each crystal was relaxed beforehand in r²SCAN+rVV10 in VASP. The learned potential PET-MAD ranked its faces and endings, and with D3 chose the arrangement, and but for magnetic metals and some other magnets set the film's thinning and inner displacements and each slab's far face, which DFT holds as they are. r²SCAN+rVV10 in our DFT code (PAW, 480 eV, dipole correction) relaxed up to 6 Å on each side of the interface, and the same atoms of each slab alone, for up to three pairs of endings. The values are those of the pair with the highest work of separation less the cost of its two cuts, which is the potential's less what the bare slabs gain in DFT. Band edges are those of the unstrained bulk crystals in HSE06, plus any spin–orbit shift from r²SCAN in VASP, lined up by the atoms' potentials in each slab's middle, and followed to the interface along any field there.", "check_against_measurements": {"summary": "The barriers were compared with published measurements on 249 pairs, whatever face was measured and with a pair's two barriers related by its measured gap, and were 0.45 eV off for electrons and 0.53 for holes (root mean square), with the largest misses on wide gaps. Their differences between two substrates under one metal beat predicting none, though for electrons only narrowly without the gaps of over 5 eV, but those between two metals on one substrate didn't: they were 0.44 eV off against 0.38, though 70% of those measured at 0.2 eV or more had the right sign. The works were compared with those of 62 pairs, mostly from liquid drops on ceramics or glass and then raised by 28% (the median by which the solid metals' calculated surface energies exceed their liquids' measured surface tensions), and were 0.76 J/m² too high on average, most of all on nitrides, SiC and diamond, and their differences were worse than predicting none (1.04 against 0.54 J/m²). The dipole is unchecked. Where two metals' barriers were calculated to differ by 0.65 eV or more, the measured difference was typically a third of that, so a ranking of metals is the calculation's, and may not hold in real contacts. The 25 electron barriers that were calculated at 0.6 eV or less, with 1.5 eV or more for holes, were 0.5 eV too low on average. About a fifth of the library was added after this comparison: most of its magnets, ordered alloys and semimetals, every crystal of over 24 atoms, and those with Pr, Nd or a noble gas. Eleven electron barriers with those metals, seven of them Cr's, were then 0.77 eV off, or 0.43 without Cr on BN, which was 2.2 eV too low. Three more were stopped unfinished.", "properties": {"electron barrier": {"bar": "missed, with an error in a change of substrate of 0.63 eV, against a bar of 0.40 and 1.31 for predicting no change", "least_change_taken_as_resolved": "0.65 eV"}, "hole barrier": {"bar": "missed, with an error in a change of substrate of 0.80 eV, against a bar of 0.40 and 1.71 for predicting no change", "least_change_taken_as_resolved": "0.8 eV"}}, "failed": {"a barrier's change between two metals on one substrate": "an error of 0.44 eV, against a bar of 0.40 and 0.38 for predicting no change", "work of separation": "an error in a change of 1.04 J/m², against a bar of 0.45 and 0.54 for predicting no change"}}, "known_limit": "Against measurements of liquid metals on crystals with a gap, this method's works of separation did worse than predicting no change. They are those of ideal, clean faces, and can be many times the measured ones, above all on diamond, SiC and nitrides. Our DFT code often warns that a k-mesh, which is shifted off Γ, lacks the crystal's symmetry. For 107 bulk crystals with that warning, the HSE06 gaps were within 0.1 eV of VASP's. Its effect on the slabs is untested.", "warnings": ["Nothing tests how far the two crystals would react in time, or whether this interface could be grown. Other faces, endings or oxygen contents can give very different values."], "caution": "Some of these results are doubtful; see the notes after them.", "substrate": {"formula": "ZnPdF6", "space_group": "R-3", "lattice_lengths_A": [4.864, 4.864, 13.649], "face": "(01-12)", "cells_in_the_ending": 1, "outer_planes_before_relaxing": "F, F₂ at 1.2 Å, ZnPd at 1.7 Å, F₂ at 2.3 Å (the cut goes through a plane of F₂, and leaves it partly filled, with F)", "on_the_relaxed_bare_face": "each element's outermost atom lies at a depth of 0.0 Å for F, 1.7 Å for Pd and 1.9 Å for Zn", "hse06_gap_eV": 3.9, "r2scan_rvv10_gap_without_spin_orbit_coupling_eV": 2.19, "spin_orbit_coupling_included": true, "bare_ionisation_energy_eV": 11.02, "bare_electron_affinity_eV": 7.12}, "film": {"formula": "TiGa3", "space_group": "I4/mmm", "lattice_lengths_A": [3.751, 3.751, 8.709], "face": "(112)", "cells_in_the_ending": 1, "outer_planes_before_relaxing": "TiGa₃, TiGa₃ at 2.3 Å", "on_the_relaxed_bare_face": "each element's outermost atom lies at a depth of 0.0 Å for Ga and 0.3 Å for Ti", "note": "The lattice lengths are the unstrained crystal's, and the bare levels the strained film's.", "bare_work_function_eV": 4.21}, "fit": "1 cell of TiGa₃(112) on 1 of ZnPdF₆(01-12), with [11-1] along [2-1-10], in 26.0 Å² and 72 atoms; the film is strained by +0.8% and −4.6% in the plane and +1.3% along its normal", "values": {"electron_barrier_eV": 0.56, "hole_barrier_eV": 3.34, "work_of_separation_J_per_m2": 3.12, "shortest_distance_across_A": 1.88, "interface_dipole_eV": -3.47}, "standard_errors": {}, "definitions": {"electron_barrier_eV": "The substrate's conduction edge less the Fermi level.", "hole_barrier_eV": "The Fermi level less the substrate's valence edge.", "work_of_separation_J_per_m2": "The energy to part the interface into two relaxed slabs, with the film still strained.", "shortest_distance_across_A": "The shortest distance between an atom of the substrate and one of the film.", "interface_dipole_eV": "How far joining raises the film's levels against the substrate's, from where a common vacuum level puts them."}, "search": ["the learned potential PET-MAD, with D3's dispersion, relaxed 32 placings, and has a work of separation of 3.62 J/m² for this one", "ZnPdF₆ ends, before relaxing and in one cell of its face, in F, F₂ at 1.2 Å, ZnPd at 1.7 Å, F₂ at 2.3 Å (the cut goes through a plane of F₂, and leaves it partly filled, with F)", "TiGa₃ ends, before relaxing and in one cell of its face, in TiGa₃, TiGa₃ at 2.3 Å"], "other_endings": [], "bonding": "shortest distance across 1.88 Å (Ga–F, the film's atom first); contacts within 1.17 times their covalent radii and 0.7 Å of both atoms' shortest: Ga–F 11.5 per nm² at 1.88–1.89 Å, Ti–F 7.7 per nm² at 1.99–2.09 Å", "structure": {"cell_A": [[4.864, 0.0, 0.0], [0.0, 5.347, 0.0], [0.0, 0.0, 50.4]], "symbols": "F F F Zn Pd F F F F F F Zn Pd F F F F F F Zn Pd F F F F F F Zn Pd F F F F F F Zn Pd F F F F F F Zn Pd F F F Ti Ga Ga Ga Ti Ga Ga Ga Ti Ga Ga Ga Ti Ga Ga Ga Ti Ga Ga Ga Ti Ga Ga Ga", "substrate_atoms": 48, "positions_from_the_learned_potential_A": [[0.7, 2.52, 7.66], [3.31, 3.33, 8.82], [3.98, 0.67, 8.8], [2.5, 4.96, 9.56], [4.85, 2.31, 9.37], [0.83, 3.96, 9.9], [1.53, 1.28, 9.89], [4.11, 2.07, 11.18], [3.25, 4.76, 11.35], [0.89, 0.15, 12.46], [1.63, 2.87, 12.49], [4.85, 1.85, 13.03], [2.44, 4.52, 13.07], [3.23, 0.83, 13.62], [4.0, 3.56, 13.64], [1.66, 4.28, 14.81], [0.77, 1.62, 14.9], [3.3, 2.34, 16.07], [4.07, 5.07, 16.09], [2.43, 4.05, 16.65], [0.0, 1.38, 16.65], [0.8, 3.04, 17.2], [1.56, 0.42, 17.22], [4.1, 1.15, 18.39], [3.2, 3.83, 18.49], [0.87, 4.55, 19.66], [1.64, 1.94, 19.67], [0.0, 0.92, 20.23], [2.43, 3.59, 20.23], [3.23, 5.25, 20.79], [4.0, 2.63, 20.81], [1.66, 3.36, 21.98], [0.77, 0.7, 22.07], [3.3, 1.42, 23.24], [4.07, 4.15, 23.26], [2.44, 3.13, 23.77], [0.0, 0.45, 23.81], [0.84, 2.08, 24.56], [1.51, 4.76, 24.51], [4.03, 0.31, 25.56], [3.4, 3.1, 25.76], [4.05, 5.31, 28.02], [1.59, 1.91, 27.23], [4.65, 1.81, 26.64], [2.41, 3.83, 27.39], [2.46, 1.15, 29.96], [4.25, 2.43, 28.57], [1.49, 4.27, 29.23], [3.15, 2.63, 42.44], [3.31, 5.3, 42.74], [0.77, 3.92, 42.6], [0.77, 1.35, 42.61], [1.85, 5.3, 40.33], [1.76, 2.63, 40.27], [4.26, 1.27, 40.3], [4.26, 3.99, 40.3], [0.49, 2.63, 38.0], [0.49, 5.31, 38.0], [2.92, 3.96, 38.0], [2.92, 1.31, 38.0], [3.99, 5.3, 35.73], [3.98, 2.63, 35.73], [1.57, 1.27, 35.69], [1.58, 3.98, 35.71], [2.63, 2.63, 33.41], [2.72, 5.31, 33.33], [0.24, 3.93, 33.51], [0.17, 1.2, 33.49], [1.38, 5.03, 31.0], [0.85, 2.38, 31.35], [4.29, 0.86, 29.62], [3.76, 3.94, 31.26]], "relaxed_positions_A": [[0.7, 2.52, 7.66], [3.31, 3.33, 8.82], [3.98, 0.67, 8.8], [2.5, 4.96, 9.56], [4.85, 2.31, 9.37], [0.83, 3.96, 9.9], [1.53, 1.28, 9.89], [4.11, 2.07, 11.18], [3.25, 4.76, 11.35], [0.89, 0.15, 12.46], [1.63, 2.87, 12.49], [4.85, 1.85, 13.03], [2.44, 4.52, 13.07], [3.23, 0.83, 13.62], [4.0, 3.56, 13.64], [1.66, 4.28, 14.81], [0.77, 1.62, 14.9], [3.3, 2.34, 16.07], [4.07, 5.07, 16.09], [2.43, 4.05, 16.65], [0.0, 1.38, 16.65], [0.8, 3.04, 17.2], [1.56, 0.42, 17.22], [4.1, 1.15, 18.39], [3.2, 3.83, 18.49], [0.87, 4.55, 19.66], [1.64, 1.94, 19.67], [0.0, 0.92, 20.23], [2.43, 3.59, 20.23], [3.23, 5.25, 20.79], [4.0, 2.63, 20.81], [1.66, 3.36, 21.98], [0.77, 0.7, 22.07], [3.3, 1.42, 23.24], [4.07, 4.15, 23.26], [2.49, 3.17, 23.78], [0.06, 0.49, 23.82], [0.94, 2.21, 24.62], [1.62, 4.81, 24.49], [4.2, 0.37, 25.62], [3.48, 3.21, 25.87], [3.75, 5.29, 28.0], [1.68, 1.98, 27.26], [4.8, 1.95, 26.52], [2.49, 3.78, 27.54], [2.35, 1.18, 29.95], [4.36, 2.29, 28.5], [1.38, 4.29, 29.17], [3.04, 2.6, 42.47], [3.21, 5.27, 42.76], [0.67, 3.89, 42.63], [0.67, 1.32, 42.63], [1.75, 5.27, 40.35], [1.65, 2.6, 40.29], [4.16, 1.24, 40.33], [4.16, 3.96, 40.33], [0.38, 2.6, 38.03], [0.38, 5.28, 38.03], [2.82, 3.92, 38.03], [2.82, 1.28, 38.03], [3.92, 5.26, 35.74], [3.92, 2.59, 35.74], [1.5, 1.24, 35.7], [1.5, 3.95, 35.74], [2.58, 2.63, 33.43], [2.68, 5.32, 33.32], [0.2, 3.95, 33.5], [0.1, 1.23, 33.45], [1.31, 5.04, 31.0], [0.81, 2.39, 31.29], [4.17, 0.8, 29.63], [3.71, 3.92, 31.27]], "largest_force_eV_per_A": 0.056}, "notes_on_the_results": {"warnings": ["ZnPdF₆'s bare levels, and so the dipole, are those of its partly filled plane, and may be far from a real surface's. So may the line-up, where the crystals hardly bond.", "The joined cell has rearranged, moving an atom of F in ZnPdF₆ by 3.1 Å and an atom of Ga in TiGa₃ by 1.6 Å, and another search could end elsewhere.", "The crystals have begun to react or mix, and the values include that. These atoms have lost at least half of their shortest bonds to their own crystal, and are bonded to the other: 2 F of ZnPdF₆ (from Zn to Ga), 1 F of ZnPdF₆ (from Pd to Ga) and 1 Ga of TiGa₃ (from Ga to F)."]}, "run_times": ["structure search with the learned potential PET-MAD and D3 (72 atoms): 243 s on 16 vCPUs (AMD EPYC).", "r²SCAN+rVV10 potentials and edges of a bulk crystal in our DFT code (8 atoms): 8 s on 16 vCPUs (AMD EPYC).", "HSE06 band edges of a bulk crystal in our DFT code (8 atoms): 15 s on 16 vCPUs (AMD EPYC).", "r²SCAN+rVV10 relaxation of a slab in our DFT code, 3 runs (24 to 72 atoms): 38 to 273 s each on 16 vCPUs (AMD EPYC).", "r²SCAN+rVV10 single point of a slab in our DFT code, 3 runs (24 to 72 atoms): 35 to 215 s each on 16 vCPUs (AMD EPYC, Intel Xeon)."]}